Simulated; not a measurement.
{"series": "Ordered monolayers: R = octyl; bare hexagonal La₂O₃(0001); 2.99 molecules per nm²", "what_changes": "the head", "about": "These values are gathered from the members' own records, and the series may have further members that aren't given here. A pair of members is compared in the methods that have both. The methods disagree on it if two put it in opposite orders, each by more than any stated margin, and it's otherwise too close to tell if one is within that margin. Signs are counted likewise. A percentage is null where the mean size is within the margin. Agreement between methods doesn't show that they're right.", "quantities": [{"quantity": "the energy of the equation, per molecule, in eV", "methods_and_checks": ["Plane-wave PAW DFT in VASP 6.6.1, at 0 K with no vibrations. rev-vdW-DF2 relaxed the structures, and r²SCAN+rVV10, optB88-vdW and BEEF-vdW are single points on those. These calculations missed our marks against measured monolayers, as their changes of work function are off by 69 to 87%, mostly too negative, and their energies are unchecked. A second, harder search of 55 random layers found a packing over 0.1 eV lower for 3 of them, by up to 0.3 eV (16%). It moved their changes of work function, which depend strongly on the packing, by about 0.14 eV (12%) on average, and by up to 1.6 eV."], "members": [{"member": "R–COOH → RCOO* + H*", "note": "One of the face's O has moved by 1.1 Å under the layer, and the values include that change of the face.", "rev-vdW-DF2": -2.38, "r²SCAN+rVV10": -2.61, "optB88-vdW": -2.76, "BEEF-vdW": -2.08}, {"member": "R–NH₂ → RNH₂*", "rev-vdW-DF2": -1.26, "r²SCAN+rVV10": -1.32, "optB88-vdW": -1.58, "BEEF-vdW": -1.01}, {"member": "R–OH → RO* + H*", "note": "One of the face's O has moved by 2.2 Å under the layer, and the values include that change of the face.", "rev-vdW-DF2": -1.68, "r²SCAN+rVV10": -1.86, "optB88-vdW": -2.0, "BEEF-vdW": -1.32}, {"member": "R–PO(OH)₂ → RPO₃H* + H*", "note": "Protons moved as it relaxed. In each cell the molecules have given 4 to the face, where by the equation they give 2. The values are of the relaxed structure. One of the face's La has moved by 1.2 Å under the layer, and the values include that change of the face.", "rev-vdW-DF2": -4.11, "r²SCAN+rVV10": -4.51, "optB88-vdW": -4.51, "BEEF-vdW": -3.57}, {"member": "R–SH → RS* + H*", "note": "One of the face's O has moved by 1.2 Å under the layer, and the values include that change of the face.", "rev-vdW-DF2": -1.62, "r²SCAN+rVV10": -1.85, "optB88-vdW": -1.9, "BEEF-vdW": -1.26}, {"member": "R–SO₃H → RSO₃* + H*", "note": "One of the face's O has moved by 1.1 Å under the layer, and the values include that change of the face.", "rev-vdW-DF2": -3.12, "r²SCAN+rVV10": -3.44, "optB88-vdW": -3.54, "BEEF-vdW": -2.72}], "agreement": {"margin": 0.1, "all methods": {"on_each_member's_sign": {"agree": 6, "disagree": 0}, "on_each_pair's_order": {"agree": 14, "disagree": 0, "too_close_to_tell": 1}}, "r²SCAN+rVV10 against rev-vdW-DF2": {"on_each_member's_sign": {"agree": 6, "disagree": 0}, "on_each_pair's_order": {"agree": 14, "disagree": 0, "too_close_to_tell": 1}, "mean_difference": -0.237, "mean_absolute_difference_as_percent_of_the_mean_size": 10.0, "mean_absolute_difference_in_changes_between_members_as_percent_of_their_mean_size": 10.9}, "optB88-vdW against rev-vdW-DF2": {"on_each_member's_sign": {"agree": 6, "disagree": 0}, "on_each_pair's_order": {"agree": 14, "disagree": 0, "too_close_to_tell": 1}, "mean_difference": -0.353, "mean_absolute_difference_as_percent_of_the_mean_size": 15.0, "mean_absolute_difference_in_changes_between_members_as_percent_of_their_mean_size": 5.1}, "BEEF-vdW against rev-vdW-DF2": {"on_each_member's_sign": {"agree": 6, "disagree": 0}, "on_each_pair's_order": {"agree": 14, "disagree": 0, "too_close_to_tell": 1}, "mean_difference": 0.368, "mean_absolute_difference_as_percent_of_the_mean_size": 15.6, "mean_absolute_difference_in_changes_between_members_as_percent_of_their_mean_size": 9.0}}}, {"quantity": "the change of work function, in eV", "methods_and_checks": ["Plane-wave PAW DFT in VASP 6.6.1, at 0 K with no vibrations. rev-vdW-DF2 relaxed the structures, and r²SCAN+rVV10, optB88-vdW and BEEF-vdW are single points on those. These calculations missed our marks against measured monolayers, as their changes of work function are off by 69 to 87%, mostly too negative, and their energies are unchecked. A second, harder search of 55 random layers found a packing over 0.1 eV lower for 3 of them, by up to 0.3 eV (16%). It moved their changes of work function, which depend strongly on the packing, by about 0.14 eV (12%) on average, and by up to 1.6 eV."], "members": [{"member": "R–COOH → RCOO* + H*", "note": "One of the face's O has moved by 1.1 Å under the layer, and the values include that change of the face.", "rev-vdW-DF2": -0.83, "r²SCAN+rVV10": -0.8, "optB88-vdW": -0.83, "BEEF-vdW": -0.75}, {"member": "R–NH₂ → RNH₂*", "rev-vdW-DF2": -1.15, "r²SCAN+rVV10": -1.12, "optB88-vdW": -1.14, "BEEF-vdW": -1.15}, {"member": "R–OH → RO* + H*", "note": "One of the face's O has moved by 2.2 Å under the layer, and the values include that change of the face.", "rev-vdW-DF2": -1.12, "r²SCAN+rVV10": -1.06, "optB88-vdW": -1.12, "BEEF-vdW": -1.05}, {"member": "R–PO(OH)₂ → RPO₃H* + H*", "note": "Protons moved as it relaxed. In each cell the molecules have given 4 to the face, where by the equation they give 2. The values are of the relaxed structure. One of the face's La has moved by 1.2 Å under the layer, and the values include that change of the face.", "rev-vdW-DF2": -0.45, "r²SCAN+rVV10": -0.35, "optB88-vdW": -0.43, "BEEF-vdW": -0.32}, {"member": "R–SH → RS* + H*", "note": "One of the face's O has moved by 1.2 Å under the layer, and the values include that change of the face.", "rev-vdW-DF2": -0.24, "r²SCAN+rVV10": -0.18, "optB88-vdW": -0.22, "BEEF-vdW": -0.13}, {"member": "R–SO₃H → RSO₃* + H*", "note": "One of the face's O has moved by 1.1 Å under the layer, and the values include that change of the face.", "rev-vdW-DF2": -0.38, "r²SCAN+rVV10": -0.31, "optB88-vdW": -0.38, "BEEF-vdW": -0.28}], "agreement": {"margin": 0.3, "all methods": {"on_each_member's_sign": {"agree": 4, "disagree": 0, "too_close_to_tell": 2}, "on_each_pair's_order": {"agree": 10, "disagree": 0, "too_close_to_tell": 5}}, "r²SCAN+rVV10 against rev-vdW-DF2": {"on_each_member's_sign": {"agree": 5, "disagree": 0, "too_close_to_tell": 1}, "on_each_pair's_order": {"agree": 10, "disagree": 0, "too_close_to_tell": 5}, "mean_difference": 0.0583, "mean_absolute_difference_as_percent_of_the_mean_size": 8.4, "mean_absolute_difference_in_changes_between_members_as_percent_of_their_mean_size": 6.6}, "optB88-vdW against rev-vdW-DF2": {"on_each_member's_sign": {"agree": 5, "disagree": 0, "too_close_to_tell": 1}, "on_each_pair's_order": {"agree": 10, "disagree": 0, "too_close_to_tell": 5}, "mean_difference": 0.00833, "mean_absolute_difference_as_percent_of_the_mean_size": 1.2, "mean_absolute_difference_in_changes_between_members_as_percent_of_their_mean_size": 2.4}, "BEEF-vdW against rev-vdW-DF2": {"on_each_member's_sign": {"agree": 4, "disagree": 0, "too_close_to_tell": 2}, "on_each_pair's_order": {"agree": 10, "disagree": 0, "too_close_to_tell": 5}, "mean_difference": 0.0817, "mean_absolute_difference_as_percent_of_the_mean_size": 11.8, "mean_absolute_difference_in_changes_between_members_as_percent_of_their_mean_size": 11.0}}}]}